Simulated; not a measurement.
{"series": "Diffusion of H along interfaces of Co (hcp)", "what_changes": "the liner or cap", "about": "These values are gathered from the members' own records, and the series may have further members that aren't given here. A pair of members is compared in the methods that have both. The methods disagree on it if two put it in opposite orders, each by more than any stated margin, and it's otherwise too close to tell if one is within that margin. Signs are counted likewise. A percentage is null where the mean size is within the margin. Agreement between methods doesn't show that they're right.", "quantities": [{"quantity": "activation energy in the easiest direction, in eV", "methods_and_checks": ["Each activation energy counts from the lowest state in its own cell, so an interface that binds the mover can have a higher one than the crystal and still carry more. H, B, C, N and O were made to travel only as interstitials. Guests weren't tried inside the liner or cap. This sort missed its lab check, of activation energies along wires' interfaces. Differences between liners or caps were off by 0.39 eV, or 128% of their measured size. Real liners and caps are often amorphous, and ours are crystals."], "members": [{"member": "coincidence interface of hcp Co(0001) with N-terminated TiN(111)"}, {"member": "coincidence interface of hcp Co(0001) with Ru(0001)"}, {"member": "coincidence interface of hcp Co(0001) with Ti-terminated TiN(111)"}]}, {"quantity": "segregation energy of the lowest state, in eV (negative where it's bound)", "methods_and_checks": ["Each activation energy counts from the lowest state in its own cell, so an interface that binds the mover can have a higher one than the crystal and still carry more. H, B, C, N and O were made to travel only as interstitials. Guests weren't tried inside the liner or cap. This sort missed its lab check, of activation energies along wires' interfaces. Differences between liners or caps were off by 0.39 eV, or 128% of their measured size. Real liners and caps are often amorphous, and ours are crystals."], "members": [{"member": "coincidence interface of hcp Co(0001) with N-terminated TiN(111)"}, {"member": "coincidence interface of hcp Co(0001) with Ru(0001)"}, {"member": "coincidence interface of hcp Co(0001) with Ti-terminated TiN(111)"}]}, {"quantity": "activation energy in the easiest direction less the perfect crystal's, in eV", "methods_and_checks": ["Each activation energy counts from the lowest state in its own cell, so an interface that binds the mover can have a higher one than the crystal and still carry more. H, B, C, N and O were made to travel only as interstitials. Guests weren't tried inside the liner or cap. This sort missed its lab check, of activation energies along wires' interfaces. Differences between liners or caps were off by 0.39 eV, or 128% of their measured size. Real liners and caps are often amorphous, and ours are crystals."], "members": [{"member": "coincidence interface of hcp Co(0001) with N-terminated TiN(111)"}, {"member": "coincidence interface of hcp Co(0001) with Ru(0001)"}, {"member": "coincidence interface of hcp Co(0001) with Ti-terminated TiN(111)"}]}, {"quantity": "activation energy of that mover's dilute flux in the easiest direction less the perfect crystal's, in eV (with the segregation energy counted)", "methods_and_checks": ["Each activation energy counts from the lowest state in its own cell, so an interface that binds the mover can have a higher one than the crystal and still carry more. H, B, C, N and O were made to travel only as interstitials. Guests weren't tried inside the liner or cap. This sort missed its lab check, of activation energies along wires' interfaces. Differences between liners or caps were off by 0.39 eV, or 128% of their measured size. Real liners and caps are often amorphous, and ours are crystals."], "members": [{"member": "coincidence interface of hcp Co(0001) with N-terminated TiN(111)"}, {"member": "coincidence interface of hcp Co(0001) with Ru(0001)"}, {"member": "coincidence interface of hcp Co(0001) with Ti-terminated TiN(111)"}]}]}